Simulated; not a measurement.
{"formula": "Bi2Sb3", "space_group": "Cm", "property": "Bader charges", "method": {"name": "r²SCAN+rVV10, with Bader's analysis of the density", "program": "our DFT code", "known_error": "In our tests on over 100 crystals, our DFT code's and VASP's mean charges of an element differed by 0.01 e in the median, and by about 0.3 e at most, in perchlorates, where our DFT code's match a calculation with all the electrons."}, "notes": ["Sites are numbered by element in the order of the structure's list, and are given only where an element's atoms differ by 0.05 e or more.", "A Bader charge is not an oxidation state: in a salt it's usually smaller, and in an alloy it also counts how the atoms share the space.", "Our own script averages the atoms' charges, and gives any maximum of the density on a bond between two like atoms of a non-metal or metalloid to those atoms.", "Electrons between the atoms, as in an electride, count as an atom's unless the density has a maximum there.", "The values leave out spin–orbit coupling."], "caution": "The crystal's structure or ground state is in some doubt; see the notes after the results.", "structure": {"cell": {"a": 7.637, "b": 22.05, "c": 4.645, "beta": 123.2}, "sites": [["Bi", "4b", 0, 0.0998, 0], ["Bi", "4b", 0.001, 0.3013, -0.0004], ["Sb", "2a", 0.5058, 0, 0.0121], ["Sb", "2a", 0.9611, 0, 0.4013], ["Sb", "4b", 0.4698, 0.0972, 0.4015], ["Sb", "4b", 0.4694, 0.2992, 0.4031]], "relaxed_in": "r²SCAN+rVV10", "starting_structure": "a guess, made by putting other elements into another crystal's structure, and relaxing or resizing it with learned potentials"}, "values": {"mean_charges_e": {"Bi": 0.24, "Sb": -0.16}, "charges_of_unlike_sites_e": {"Sb1": 0.05, "Sb2": -0.17, "Sb3": -0.17, "Sb4": -0.24}, "mean_basin_volumes_Å3": {"Bi": 31.9, "Sb": 33.2}}, "ground_state": {"method": "r²SCAN+rVV10", "program": "our DFT code", "energy_above_hull_meV_per_atom": 6, "magnetic_order": "none"}, "notes_on_the_results": {"notes": ["The remaining notes are on the crystal's structure and ground state.", "The ground state's bands, in r²SCAN+rVV10, touch or overlap only slightly, and that functional can close a real gap."]}, "run_times": {"this_property": ["Our DFT code, r²SCAN+rVV10 single point with Bader charges (10 atoms, 135 k-points): 20 s on 16 vCPUs (AMD EPYC)."]}}